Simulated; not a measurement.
{"formula": "AcO(OH)", "space_group": "P2_1", "property": "band gap", "method": {"name": "HSE06, without phonons or spin–orbit coupling, but for the values that name the coupling", "program": "dft", "known_error": "In our tests on crystals other than halides to which it gave 4 to 6 eV, HSE06 missed 14 measured band gaps by 0.4 eV on average, nearly always too narrow, and 28 edges of absorption by as much, either way."}, "notes": ["HSE06's band edges were sought on its k-mesh, at points where the ground state's bands lie at or near their edges, and where its own levels pointed to a narrower gap. So a place that symmetry doesn't fix is usually taken from those bands, and is only rough.", "The change that spin–orbit coupling makes to the gap is from HSE06 made self-consistent with it.", "Coordinates of k are in the reciprocal axes of the conventional cell."], "structure": {"cell": {"a": 4.465, "b": 4.096, "c": 6.643, "beta": 104.66}, "sites": [["Ac", "2a", 0.178, 0, 0.3028], ["O", "2a", 0.2538, 0.4987, 0.5252], ["O", "2a", 0.2783, 0.4809, 0.0477], ["H", "2a", 0.4543, 0.6075, 0.0309]], "relaxed_in": "r²SCAN", "starting_structure": "a guess, made by putting other elements into another crystal's structure, and relaxing or resizing it with learned potentials"}, "values": {"band_gap_eV": 5.0, "gap_type": "indirect", "valence_top_at": "near k = (0.24, 0.34, 0.3)", "conduction_bottom_at": "Γ", "least_direct_gap_eV": 5.23, "least_direct_gap_at": "Γ", "band_gap_with_spin_orbit_eV": 4.93, "least_direct_gap_with_spin_orbit_eV": 5.19}, "ground_state": {"method": "r²SCAN", "program": "dft", "energy_above_hull_meV_per_atom": 0, "band_gap_eV": 4.04, "band_gap_with_spin_orbit_eV": 3.98, "magnetic_order": "none"}, "run_times": {"this_property": ["HSE06 single point with band energies, 2 runs (8 atoms): 8 s (32 k-points, bands at 1 k-point) and 22 s (48 k-points, bands at 4 k-points) on 16 vCPUs (Intel Xeon).", "HSE06+SOC single point with band energies (8 atoms, 32 k-points, bands at 1 k-point): 2.4 min on 32 vCPUs (Intel Xeon).", "Together these used 86 vCPU-minutes."]}}